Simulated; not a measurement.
{"formula": "TlCu2NbS4", "space_group": "Ama2", "property": "Bader charges", "method": {"name": "r²SCAN, with Bader's analysis of the density", "program": "our DFT code", "known_error": "In our tests on over 100 crystals, our DFT code's and VASP's mean charges of an element differed by 0.01 e in the median, and by about 0.3 e at most, in perchlorates, where our DFT code's match a calculation with all the electrons."}, "notes": ["Sites are numbered by element in the order of the structure's list, and are given only where an element's atoms differ by 0.05 e or more.", "A Bader charge is not an oxidation state: in a salt it's usually smaller, and in an alloy it also counts how the atoms share the space.", "Our own script averages the atoms' charges, and gives any maximum of the density on a bond between two like atoms of a non-metal or metalloid to those atoms.", "The values leave out spin–orbit coupling.", "The remaining notes are on the crystal's structure and ground state.", "r²SCAN puts Cu's and Ag's filled d levels too high, so such a compound's gap is typically 0.6 to 1.1 eV too narrow, and can close.", "With spin–orbit coupling a gap in r²SCAN is usually too narrow, so it needn't be nearer the real one than the gap without."], "values": {"mean_charges_e": {"Tl": 0.72, "Cu": 0.49, "Nb": 1.78, "S": -0.87}, "charges_of_unlike_sites_e": {"S1": -0.93, "S2": -0.83, "S3": -0.85}, "mean_basin_volumes_Å3": {"Tl": 33.0, "Cu": 13.5, "Nb": 13.4, "S": 28.4}}, "structure": {"cell": {"a": 7.394, "b": 18.354, "c": 5.517}, "sites": [["Tl", "4b", 0.25, 0.1814, 0], ["Cu", "4a", 0, 0, 0.2321], ["Cu", "4b", 0.25, 0.3948, 0.2132], ["Nb", "4b", 0.25, 0.388, 0.713], ["S", "4b", 0.25, 0.2908, 0.4541], ["S", "4b", 0.25, 0.4933, 0.477], ["S", "8c", 0.0009, 0.1055, 0.4594]], "relaxed_in": "r²SCAN", "starting_structure": "a guess, made by putting other elements into another crystal's structure, and relaxing or resizing it with learned potentials"}, "ground_state": {"method": "r²SCAN", "program": "our DFT code", "energy_above_hull_meV_per_atom": 0, "magnetic_order": "none"}, "run_times": {"this_property": ["Our DFT code, r²SCAN single point with Bader charges (16 atoms, 135 k-points): 56 s on 4 vCPUs (Intel Xeon)."]}}